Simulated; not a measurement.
{"series": "N replaced by 3 Br (2/3 for each (1×1) cell), on bare (10-10) faces of the class: nitride", "what_changes": "the material, and with it the slab's cell and thickness", "about": "These values are gathered from the members' own records, and the series may have further members that aren't given here. A pair of members is compared in the methods that have both. The methods disagree on it if two put it in opposite orders, each by more than any stated margin, and it's otherwise too close to tell if one is within that margin. Signs are counted likewise. A percentage is null where the mean size is within the margin. Agreement between methods doesn't show that they're right.", "quantities": [{"quantity": "the mean energy of N(surface) + 3 HBr(g) → 3 Br(surface) + NH₃(g), in eV", "methods_and_checks": ["r²SCAN+rVV10, on the lowest structures that a search on learned potentials and DFT's relaxations found. A mean or a change counts from the starting surface. RPBE, rev-vdW-DF2 and HSE06 are single points on the r²SCAN+rVV10 structures and lattice, and of those only rev-vdW-DF2 has dispersion. The cell keeps the untreated lattice, so a modified layer can be strained. Energies have no zero-point, thermal or spin–orbit terms, and none is a barrier. These values haven't been checked against measurements."], "members": [{"member": "bare AlN(10-10), at 4.3 per nm²", "note": "Back bonds broken in the cell, besides those of the atoms that were exchanged: 1. Added atoms that lie beneath a neighbour: 2. Atoms other than H, N, O, S and halogens that lie over 1.2 Å from the starting places that they best match: 1 Al (up to 6.2 Å; 1 lifted by over 1.5 Å, and at most 5.6). New bonds among the surface's own atoms: 3 Al–N.", "r²SCAN+rVV10": -3.28, "RPBE": -2.16, "rev-vdW-DF2": -2.96, "HSE06": -2.78}, {"member": "bare GaN(10-10), at 4.1 per nm²", "note": "Back bonds broken in the cell, besides those of the atoms that were exchanged: 2. Added atoms that lie beneath a neighbour: 3. Atoms other than H, N, O, S and halogens that lie over 1.2 Å from the starting places that they best match: 2 Ga (up to 6.7 Å; 2 lifted by over 1.5 Å, and at most 5.8). New bonds among the surface's own atoms: 2 Ga–N.", "r²SCAN+rVV10": -3.62, "RPBE": -2.56, "rev-vdW-DF2": -3.31, "HSE06": -3.14}], "agreement": {"margin": 0.03, "all methods": {"on_each_member's_sign": {"agree": 2, "disagree": 0}, "on_each_pair's_order": {"agree": 1, "disagree": 0}}, "RPBE against r²SCAN+rVV10": {"on_each_member's_sign": {"agree": 2, "disagree": 0}, "on_each_pair's_order": {"agree": 1, "disagree": 0}, "mean_difference": 1.09, "mean_absolute_difference_as_percent_of_the_mean_size": 31.6, "mean_absolute_difference_in_changes_between_members_as_percent_of_their_mean_size": 17.6}, "rev-vdW-DF2 against r²SCAN+rVV10": {"on_each_member's_sign": {"agree": 2, "disagree": 0}, "on_each_pair's_order": {"agree": 1, "disagree": 0}, "mean_difference": 0.315, "mean_absolute_difference_as_percent_of_the_mean_size": 9.1, "mean_absolute_difference_in_changes_between_members_as_percent_of_their_mean_size": 2.9}, "HSE06 against r²SCAN+rVV10": {"on_each_member's_sign": {"agree": 2, "disagree": 0}, "on_each_pair's_order": {"agree": 1, "disagree": 0}, "mean_difference": 0.49, "mean_absolute_difference_as_percent_of_the_mean_size": 14.2, "mean_absolute_difference_in_changes_between_members_as_percent_of_their_mean_size": 5.9}}}, {"quantity": "the rise of the vacuum level over the slab's inside, in eV", "methods_and_checks": ["r²SCAN+rVV10, on the lowest structures that a search on learned potentials and DFT's relaxations found. A mean or a change counts from the starting surface. RPBE, rev-vdW-DF2 and HSE06 are single points on the r²SCAN+rVV10 structures and lattice, and of those only rev-vdW-DF2 has dispersion. The cell keeps the untreated lattice, so a modified layer can be strained. Energies have no zero-point, thermal or spin–orbit terms, and none is a barrier. These values haven't been checked against measurements. A rebuilt layer's shift of levels depends on the structure that its search ended in, which all the methods share. In 76 such layers a second search moved it by a mean 22% (0.24 eV) in r²SCAN+rVV10, and by up to 2 eV, with a change of sign. It moved 78 plain overlayers' shifts by a mean 4%, and seven of those by 0.05 to 0.5 eV."], "members": [{"member": "bare AlN(10-10), at 4.3 per nm²", "RPBE": 2.48, "rev-vdW-DF2": 2.33, "HSE06": 2.69}, {"member": "bare GaN(10-10), at 4.1 per nm²", "r²SCAN+rVV10": 0.94, "RPBE": 0.98, "rev-vdW-DF2": 0.81, "HSE06": 1.09}]}]}